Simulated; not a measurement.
{"material": "Fm-3m HfN(100) on P4₂/nmc Zn₃P₂(001)", "family": "metals on semiconductors and insulators", "design": {"substrate": "Zn3P2", "film": "HfN", "fit": 1}, "method": "One abrupt interface between two stoichiometric slabs in vacuum, at 0 K, with the film strained to the substrate. Indices are on the axes of each space group's standard setting. Each crystal was relaxed beforehand in r²SCAN+rVV10 in VASP. The learned potential PET-MAD ranked its faces and endings, and with D3 chose the arrangement, and but for magnetic metals and some other magnets set the film's thinning and inner displacements and each slab's far face, which DFT holds as they are. r²SCAN+rVV10 in our DFT code (PAW, 480 eV, dipole correction) relaxed up to 6 Å on each side of the interface, and the same atoms of each slab alone, for up to three pairs of endings. The values are those of the pair with the highest work of separation less the cost of its two cuts, which is the potential's less what the bare slabs gain in DFT. Band edges are those of the unstrained bulk crystals in HSE06, plus any spin–orbit shift from r²SCAN in VASP, lined up by the atoms' potentials in each slab's middle, and followed to the interface along any field there.", "check_against_measurements": {"summary": "The barriers were compared with published measurements on 249 pairs, whatever face was measured and with a pair's two barriers related by its measured gap, and were 0.45 eV off for electrons and 0.53 for holes (root mean square), with the largest misses on wide gaps. Their differences between two substrates under one metal beat predicting none, though for electrons only narrowly without the gaps of over 5 eV, but those between two metals on one substrate didn't: they were 0.44 eV off against 0.38, though 70% of those measured at 0.2 eV or more had the right sign. The works were compared with those of 62 pairs, mostly from liquid drops on ceramics or glass and then raised by 28% (the median by which the solid metals' calculated surface energies exceed their liquids' measured surface tensions), and were 0.76 J/m² too high on average, most of all on nitrides, SiC and diamond, and their differences were worse than predicting none (1.04 against 0.54 J/m²). The dipole is unchecked. Where two metals' barriers were calculated to differ by 0.65 eV or more, the measured difference was typically a third of that, so a ranking of metals is the calculation's, and may not hold in real contacts. The 25 electron barriers that were calculated at 0.6 eV or less, with 1.5 eV or more for holes, were 0.5 eV too low on average. About a fifth of the library was added after this comparison: most of its magnets, ordered alloys and semimetals, every crystal of over 24 atoms, and those with Pr, Nd or a noble gas. Eleven electron barriers with those metals, seven of them Cr's, were then 0.77 eV off, or 0.43 without Cr on BN, which was 2.2 eV too low. Three more were stopped unfinished.", "properties": {"electron barrier": {"bar": "missed, with an error in a change of substrate of 0.63 eV, against a bar of 0.40 and 1.31 for predicting no change", "least_change_taken_as_resolved": "0.65 eV"}, "hole barrier": {"bar": "missed, with an error in a change of substrate of 0.80 eV, against a bar of 0.40 and 1.71 for predicting no change", "least_change_taken_as_resolved": "0.8 eV"}}, "failed": {"a barrier's change between two metals on one substrate": "an error of 0.44 eV, against a bar of 0.40 and 0.38 for predicting no change", "work of separation": "an error in a change of 1.04 J/m², against a bar of 0.45 and 0.54 for predicting no change"}}, "known_limit": "Against measurements of liquid metals on crystals with a gap, this method's works of separation did worse than predicting no change. They are those of ideal, clean faces, and can be many times the measured ones, above all on diamond, SiC and nitrides.", "warnings": ["Only those faces of Zn₃P₂ that have small cells were tried, so it may have one of lower energy.", "Nothing tests how far the two crystals would react in time, or whether this interface could be grown. Other faces, endings or oxygen contents can give very different values."], "caution": "Some of these results are doubtful; see the notes after them.", "substrate": {"formula": "Zn3P2", "space_group": "P4_2/nmc", "lattice_lengths_A": [7.996, 7.996, 11.306], "face": "(001)", "cells_in_the_ending": 1, "outer_planes_before_relaxing": "Zn₂, P₂ at 1.2 Å, Zn₄ at 2.7 Å (the cut goes through a plane of P₄, and leaves it partly filled, with P₂)", "on_the_relaxed_bare_face": "each element's outermost atom lies at a depth of 0.0 Å for Zn and 0.6 Å for P", "hse06_gap_eV": 1.17, "r2scan_rvv10_gap_without_spin_orbit_coupling_eV": 0.67, "spin_orbit_coupling_included": true, "bare_ionisation_energy_eV": 3.24, "bare_electron_affinity_eV": 2.07}, "film": {"formula": "HfN", "space_group": "Fm-3m", "lattice_lengths_A": [4.514, 4.514, 4.514], "face": "(100)", "cells_in_the_ending": 1, "outer_planes_before_relaxing": "HfN, HfN at 2.3 Å", "on_the_relaxed_bare_face": "each element's outermost atom lies at a depth of 0.0 Å for N and 0.2 Å for Hf", "note": "The lattice lengths are the unstrained crystal's, and the bare levels the strained film's.", "bare_work_function_eV": 2.21}, "fit": "13 cells of HfN(100) on 2 of Zn₃P₂(001), with [05-1] along [110], in 127.9 Å² and 316 atoms; the film is strained by −1.7% and −1.7% in the plane and +0.7% along its normal", "values": {"electron_barrier_eV": 1.01, "hole_barrier_eV": 0.16, "work_of_separation_J_per_m2": 1.34, "shortest_distance_across_A": 2.26, "interface_dipole_eV": -0.88}, "standard_errors": {"electron_barrier_eV": 0.2, "hole_barrier_eV": 0.2, "interface_dipole_eV": 0.2}, "definitions": {"electron_barrier_eV": "The substrate's conduction edge less the Fermi level.", "hole_barrier_eV": "The Fermi level less the substrate's valence edge.", "work_of_separation_J_per_m2": "The energy to part the interface into two relaxed slabs, with the film still strained.", "shortest_distance_across_A": "The shortest distance between an atom of the substrate and one of the film.", "interface_dipole_eV": "How far joining raises the film's levels against the substrate's, from where a common vacuum level puts them.", "standard_errors": "Rough allowances for tied endings, a field in a slab, charge in r²SCAN's bands or a semimetal's gap on the k-mesh. They aren't statistical, and leave out the method's own error."}, "search": ["the learned potential PET-MAD, with D3's dispersion, relaxed 32 placings of 2 pairs of endings, and has a work of separation of 1.21 J/m² for this one", "Zn₃P₂ ends, before relaxing and in one cell of its face, in Zn₂, P₂ at 1.2 Å, Zn₄ at 2.7 Å (the cut goes through a plane of P₄, and leaves it partly filled, with P₂)", "HfN ends, before relaxing and in one cell of its face, in HfN, HfN at 2.3 Å"], "other_endings": ["in the same DFT with Zn₃P₂ ending in P₂, Zn₂ at 1.2 Å, Zn₄ at 1.6 Å, P₄ at 2.9 Å (the cut goes through a plane of P₄, and leaves it partly filled, with P₂), which ranks 0.08 J/m² behind: electron barrier 0.84 eV, hole barrier 0.34 eV, dipole −2.11 eV and work of separation 1.23 J/m², with a bare ionisation energy of 4.65 eV for Zn₃P₂ and Hf–P nearest across (its joined cell's furthest atom, of Zn, moved 2.53 Å; less sure, for a rearranged joined cell and a rearranged bare slab)"], "bonding": "shortest distance across 2.26 Å (N–Zn, the film's atom first); contacts within 1.17 times their covalent radii and 0.7 Å of both atoms' shortest: N–Zn 0.8 per nm² at 2.26 Å, Hf–P 6.3 per nm² at 2.53–3.12 Å, Hf–Zn 7.0 per nm² at 2.83–3.34 Å", "structure": {"cell_A": [[7.996, 7.996, 0.0], [-7.996, 7.996, 0.0], [0.0, 0.0, 50.4]], "symbols": "Zn Zn P P Zn Zn Zn Zn P P P P Zn Zn Zn Zn Zn Zn P P P P Zn Zn Zn Zn Zn Zn P P P P Zn Zn Zn Zn Zn Zn P P P P Zn Zn Zn Zn Zn Zn P P P P Zn Zn Zn Zn Zn Zn P P P P Zn Zn Zn Zn Zn Zn P P P P Zn Zn Zn Zn P P Zn Zn Zn Zn P P Zn Zn Zn Zn P P P P Zn Zn Zn Zn Zn Zn P P P P Zn Zn Zn Zn Zn Zn P P P P Zn Zn Zn Zn Zn Zn P P P P Zn Zn Zn Zn Zn Zn P P P P Zn Zn Zn Zn Zn Zn P P P P Zn Zn Zn Zn Zn Zn P P P P Zn Zn Zn Zn P P Zn Zn Hf N Hf N Hf N Hf N Hf N Hf N Hf N Hf N Hf N Hf N Hf N Hf N Hf N Hf N Hf N Hf N Hf N Hf N Hf N Hf N Hf N Hf N Hf N Hf N Hf N Hf N Hf N Hf N Hf N Hf N Hf N Hf N Hf N Hf N Hf N Hf N Hf N Hf N Hf N Hf N Hf N Hf N Hf N Hf N Hf N Hf N Hf N Hf N Hf N Hf N Hf N Hf N Hf N Hf N Hf N Hf N Hf N Hf N Hf N Hf N Hf N Hf N Hf N Hf N Hf N Hf N Hf N Hf N Hf N Hf N Hf N Hf N Hf N Hf N Hf N Hf N Hf N Hf N", "substrate_atoms": 160, "positions_from_the_learned_potential_A": [[3.96, 5.95, 6.67], [-4.04, 10.05, 6.66], [-3.98, 8.0, 7.3], [3.98, 4.0, 7.57], [-5.61, 8.01, 9.0], [-2.36, 7.99, 9.01], [-2.37, 11.99, 9.29], [2.35, 4.0, 9.3], [-1.95, 9.93, 10.18], [-6.04, 9.93, 10.18], [1.97, 6.07, 10.18], [6.05, 6.06, 10.17], [4.01, 5.79, 11.41], [-4.0, 10.2, 11.42], [-0.0, 2.27, 11.45], [0.01, 5.72, 11.44], [-1.97, 7.98, 11.89], [-6.02, 7.98, 11.89], [-4.0, 8.0, 12.96], [4.0, 4.0, 12.97], [0.0, 0.0, 13.05], [0.0, 4.0, 13.06], [-2.02, 11.99, 14.18], [2.02, 4.0, 14.18], [-4.0, 9.74, 14.53], [4.0, 6.26, 14.53], [-0.0, 6.26, 14.63], [0.0, 1.74, 14.63], [-2.03, 10.03, 15.84], [2.03, 2.03, 15.84], [2.03, 5.97, 15.84], [5.97, 5.97, 15.84], [-1.74, 8.0, 17.04], [-6.26, 8.0, 17.04], [1.74, 4.0, 17.14], [-1.74, 11.99, 17.14], [4.0, 5.97, 17.49], [-4.0, 10.02, 17.49], [-4.0, 8.0, 18.61], [0.0, 0.0, 18.62], [4.0, 4.0, 18.7], [0.0, 4.0, 18.72], [0.0, 6.02, 19.83], [-0.0, 1.97, 19.83], [-5.74, 8.0, 20.18], [-2.26, 8.0, 20.18], [-2.26, 11.99, 20.28], [2.26, 4.0, 20.28], [-1.97, 9.96, 21.49], [1.97, 1.97, 21.49], [1.97, 6.03, 21.49], [6.03, 6.03, 21.49], [4.0, 5.74, 22.7], [-4.0, 10.26, 22.7], [-0.0, 2.26, 22.8], [0.0, 5.74, 22.8], [-1.97, 8.0, 23.14], [-6.02, 8.0, 23.14], [-4.0, 8.0, 24.26], [3.9, 4.01, 24.28], [-0.0, 0.01, 24.35], [0.11, 3.99, 24.34], [-2.08, 11.77, 25.32], [2.03, 4.01, 25.75], [-4.06, 9.57, 26.01], [3.95, 6.3, 25.93], [-0.01, 6.24, 25.91], [0.0, 1.78, 25.95], [-2.03, 10.07, 27.11], [2.02, 2.04, 27.22], [1.98, 6.04, 27.13], [5.97, 5.97, 27.1], [-1.64, 7.94, 27.92], [-6.46, 7.88, 27.92], [1.78, 5.26, 29.3], [-1.58, 11.99, 28.29], [-0.02, 15.86, 29.67], [-0.06, 3.82, 29.86], [3.64, 6.79, 30.11], [1.73, 2.2, 29.56], [-4.04, 5.95, 6.67], [3.96, 10.05, 6.66], [4.02, 8.0, 7.3], [3.98, 12.0, 7.57], [2.39, 8.01, 9.0], [5.63, 7.99, 9.01], [-2.37, 3.99, 9.29], [2.35, 11.99, 9.3], [6.04, 9.93, 10.18], [1.95, 9.93, 10.18], [-6.03, 6.07, 10.18], [-1.95, 6.06, 10.17], [-3.99, 5.79, 11.41], [4.0, 10.2, 11.42], [-0.0, 10.26, 11.45], [0.01, 13.71, 11.44], [6.02, 7.98, 11.89], [1.97, 7.98, 11.89], [4.0, 8.0, 12.96], [4.0, 11.99, 12.97], [0.0, 8.0, 13.05], [0.0, 11.99, 13.06], [-2.02, 4.0, 14.18], [2.02, 11.99, 14.18], [4.0, 9.74, 14.53], [-4.0, 6.26, 14.53], [0.0, 14.25, 14.63], [-0.0, 9.73, 14.63], [-2.03, 2.03, 15.84], [2.03, 10.03, 15.84], [2.03, 13.96, 15.84], [-2.03, 5.97, 15.84], [6.26, 8.0, 17.04], [1.74, 8.0, 17.04], [1.74, 11.99, 17.14], [-1.74, 4.0, 17.14], [-4.0, 5.97, 17.49], [4.0, 10.02, 17.49], [4.0, 8.0, 18.61], [0.0, 8.0, 18.62], [4.0, 11.99, 18.7], [0.0, 11.99, 18.72], [-0.0, 14.02, 19.83], [0.0, 9.97, 19.83], [2.26, 8.0, 20.18], [5.74, 8.0, 20.18], [-2.26, 4.0, 20.28], [2.26, 11.99, 20.28], [6.03, 9.96, 21.49], [1.97, 9.96, 21.49], [-6.03, 6.03, 21.49], [-1.97, 6.03, 21.49], [-4.0, 5.74, 22.7], [4.0, 10.26, 22.7], [0.0, 10.25, 22.8], [-0.0, 13.73, 22.8], [6.02, 8.0, 23.14], [1.97, 8.0, 23.14], [4.0, 8.0, 24.26], [4.0, 11.97, 24.23], [-0.0, 8.01, 24.33], [-0.01, 11.99, 24.34], [-1.97, 3.95, 25.31], [2.03, 11.87, 25.41], [3.97, 9.63, 25.92], [-3.98, 6.18, 25.71], [0.02, 14.15, 25.86], [0.04, 9.68, 25.98], [-2.08, 2.14, 27.08], [2.05, 9.92, 27.19], [-5.88, 5.91, 26.98], [-2.08, 5.92, 27.01], [6.35, 8.13, 27.98], [2.04, 8.03, 28.66], [1.83, 11.98, 28.16], [-1.61, 4.08, 28.25], [-0.26, 7.75, 29.76], [0.27, 12.22, 29.8], [6.04, 6.24, 29.61], [-0.12, 9.97, 29.82], [-0.24, 9.4, 43.52], [1.61, 8.17, 43.74], [1.6, 8.17, 41.35], [-0.24, 9.4, 41.36], [-0.25, 9.4, 39.09], [1.6, 8.17, 39.09], [1.6, 8.17, 36.82], [-0.24, 9.4, 36.85], [-0.22, 9.39, 34.57], [1.6, 8.17, 34.46], [1.57, 8.14, 31.81], [-0.23, 9.43, 32.37], [2.22, 13.09, 43.52], [4.07, 11.86, 43.74], [4.06, 11.86, 41.35], [2.22, 13.09, 41.36], [2.21, 13.09, 39.09], [4.06, 11.86, 39.09], [4.06, 11.86, 36.76], [2.21, 13.09, 36.84], [2.19, 13.1, 34.56], [4.06, 11.86, 34.47], [4.06, 11.86, 32.34], [2.21, 13.13, 32.25], [-0.86, 12.48, 43.52], [0.99, 11.25, 43.74], [0.99, 11.25, 41.35], [-0.86, 12.48, 41.36], [-0.86, 12.48, 39.09], [0.98, 11.25, 39.09], [0.99, 11.25, 36.79], [-0.86, 12.48, 36.87], [-0.86, 12.51, 34.6], [0.97, 11.26, 34.48], [0.98, 11.3, 32.24], [-0.9, 12.51, 32.43], [-3.32, 8.79, 43.52], [-1.47, 7.56, 43.74], [-1.47, 7.56, 41.35], [-3.32, 8.79, 41.36], [-3.32, 8.79, 39.09], [-1.48, 7.56, 39.09], [-1.47, 7.55, 36.79], [-3.32, 8.78, 36.84], [-3.31, 8.78, 34.57], [-1.46, 7.55, 34.45], [-1.44, 7.56, 32.17], [-3.3, 8.78, 32.2], [-6.39, 8.17, 43.52], [-4.55, 6.94, 43.74], [-4.55, 6.94, 41.35], [-6.39, 8.17, 41.36], [-6.4, 8.17, 39.09], [-4.55, 6.94, 39.09], [-4.55, 6.94, 36.77], [-6.4, 8.17, 36.84], [-6.44, 8.17, 34.55], [-4.56, 6.94, 34.48], [-4.56, 6.94, 32.36], [-6.41, 8.14, 32.34], [6.53, 7.56, 43.52], [0.38, 14.32, 43.74], [0.37, 14.32, 41.35], [6.52, 7.56, 41.36], [6.52, 7.56, 39.09], [0.37, 14.32, 39.09], [0.37, 14.33, 36.83], [6.52, 7.56, 36.84], [6.55, 7.57, 34.54], [0.37, 14.33, 34.49], [0.29, 14.33, 31.8], [6.55, 7.6, 32.37], [3.45, 6.94, 43.52], [5.3, 5.71, 43.74], [5.29, 5.71, 41.35], [3.45, 6.94, 41.36], [3.44, 6.94, 39.09], [5.29, 5.71, 39.09], [5.29, 5.71, 36.81], [3.45, 6.94, 36.84], [3.41, 6.94, 34.56], [5.28, 5.73, 34.5], [5.28, 5.7, 32.27], [3.4, 6.94, 32.34], [-3.93, 11.86, 43.52], [-2.08, 10.63, 43.74], [-2.09, 10.63, 41.35], [-3.93, 11.86, 41.36], [-3.94, 11.86, 39.09], [-2.09, 10.63, 39.09], [-2.09, 10.63, 36.79], [-3.94, 11.86, 36.85], [-3.95, 11.87, 34.58], [-2.08, 10.63, 34.5], [-2.1, 10.65, 32.38], [-3.93, 11.85, 32.28], [0.99, 3.25, 43.52], [-5.16, 10.02, 43.74], [-5.16, 10.02, 41.35], [0.99, 3.25, 41.36], [0.98, 3.25, 39.09], [-5.17, 10.02, 39.09], [-5.16, 10.01, 36.81], [0.99, 3.25, 36.87], [0.98, 3.23, 34.6], [-5.17, 10.0, 34.5], [-5.14, 9.99, 32.25], [1.01, 3.22, 32.47], [-2.09, 2.64, 43.52], [-0.24, 1.41, 43.74], [-0.24, 1.4, 41.35], [-2.09, 2.64, 41.36], [-2.09, 2.64, 39.09], [-0.25, 1.41, 39.09], [-0.25, 1.4, 36.83], [-2.09, 2.64, 36.84], [-2.07, 2.62, 34.55], [-0.24, 1.4, 34.5], [-0.15, 1.46, 31.77], [-2.09, 2.6, 32.25], [2.84, 10.02, 43.52], [4.68, 8.79, 43.74], [4.68, 8.79, 41.35], [2.83, 10.02, 41.36], [2.83, 10.02, 39.09], [4.68, 8.79, 39.09], [4.67, 8.79, 36.78], [2.83, 10.02, 36.83], [2.81, 10.0, 34.53], [4.67, 8.78, 34.44], [4.68, 8.78, 32.26], [2.81, 10.01, 32.22], [0.37, 6.33, 43.52], [2.22, 5.1, 43.74], [2.22, 5.09, 41.35], [0.37, 6.33, 41.36], [0.37, 6.33, 39.09], [2.21, 5.1, 39.09], [2.22, 5.1, 36.81], [0.37, 6.33, 36.85], [0.39, 6.33, 34.56], [2.22, 5.09, 34.46], [2.2, 5.05, 32.14], [0.4, 6.31, 32.39], [-2.7, 5.71, 43.52], [-0.85, 4.48, 43.74], [-0.86, 4.48, 41.35], [-2.7, 5.71, 41.36], [-2.71, 5.71, 39.09], [-0.86, 4.48, 39.09], [-0.87, 4.48, 36.8], [-2.7, 5.71, 36.84], [-2.69, 5.71, 34.55], [-0.85, 4.47, 34.48], [-0.86, 4.46, 32.21], [-2.7, 5.71, 32.18]], "relaxed_positions_A": [[3.96, 5.95, 6.67], [-4.04, 10.05, 6.66], [-3.98, 8.0, 7.3], [3.98, 4.0, 7.57], [-5.61, 8.01, 9.0], [-2.36, 7.99, 9.01], [-2.37, 11.99, 9.29], [2.35, 4.0, 9.3], [-1.95, 9.93, 10.18], [-6.04, 9.93, 10.18], [1.97, 6.07, 10.18], [6.05, 6.06, 10.17], [4.01, 5.79, 11.41], [-4.0, 10.2, 11.42], [-0.0, 2.27, 11.45], [0.01, 5.72, 11.44], [-1.97, 7.98, 11.89], [-6.02, 7.98, 11.89], [-4.0, 8.0, 12.96], [4.0, 4.0, 12.97], [0.0, 0.0, 13.05], [0.0, 4.0, 13.06], [-2.02, 11.99, 14.18], [2.02, 4.0, 14.18], [-4.0, 9.74, 14.53], [4.0, 6.26, 14.53], [0.0, 6.26, 14.63], [0.0, 1.74, 14.63], [-2.03, 10.03, 15.84], [2.03, 2.03, 15.84], [2.03, 5.97, 15.84], [5.97, 5.97, 15.84], [-1.74, 8.0, 17.04], [-6.26, 8.0, 17.04], [1.74, 4.0, 17.14], [-1.74, 11.99, 17.14], [4.0, 5.97, 17.49], [-4.0, 10.02, 17.49], [-4.0, 8.0, 18.61], [0.0, 0.0, 18.62], [4.0, 4.0, 18.7], [0.0, 4.0, 18.72], [0.0, 6.02, 19.83], [0.0, 1.97, 19.83], [-5.74, 8.0, 20.18], [-2.26, 8.0, 20.18], [-2.26, 11.99, 20.28], [2.26, 4.0, 20.28], [-1.97, 9.96, 21.49], [1.97, 1.97, 21.49], [1.97, 6.03, 21.49], [6.03, 6.03, 21.49], [4.0, 5.74, 22.7], [-4.0, 10.26, 22.7], [0.0, 2.26, 22.8], [0.0, 5.74, 22.8], [-1.97, 8.0, 23.14], [-6.02, 8.0, 23.14], [-4.0, 8.0, 24.26], [3.93, 4.01, 24.28], [-0.0, 0.02, 24.36], [0.11, 4.0, 24.35], [-2.06, 11.81, 25.34], [2.05, 4.03, 25.71], [-4.11, 9.55, 26.02], [3.96, 6.28, 25.91], [0.02, 6.36, 25.98], [-0.04, 1.83, 25.94], [-2.1, 10.03, 27.13], [1.98, 2.07, 27.22], [1.99, 6.02, 27.17], [5.97, 5.97, 27.12], [-1.55, 8.0, 28.03], [-6.52, 7.95, 28.0], [1.38, 5.75, 29.45], [-1.63, 11.93, 28.29], [-0.07, 15.84, 29.75], [-0.05, 3.82, 29.89], [3.66, 6.7, 30.17], [1.78, 2.31, 29.56], [-4.04, 5.95, 6.67], [3.96, 10.05, 6.66], [4.02, 8.0, 7.3], [3.98, 12.0, 7.57], [2.39, 8.01, 9.0], [5.63, 7.99, 9.01], [-2.37, 3.99, 9.29], [2.35, 11.99, 9.3], [6.04, 9.93, 10.18], [1.95, 9.93, 10.18], [-6.03, 6.07, 10.18], [-1.95, 6.06, 10.17], [-3.99, 5.79, 11.41], [4.0, 10.2, 11.42], [-0.0, 10.26, 11.45], [0.01, 13.71, 11.44], [6.02, 7.98, 11.89], [1.97, 7.98, 11.89], [4.0, 8.0, 12.96], [4.0, 11.99, 12.97], [0.0, 8.0, 13.05], [0.0, 11.99, 13.06], [-2.02, 4.0, 14.18], [2.02, 11.99, 14.18], [4.0, 9.74, 14.53], [-4.0, 6.26, 14.53], [0.0, 14.25, 14.63], [0.0, 9.73, 14.63], [-2.03, 2.03, 15.84], [2.03, 10.03, 15.84], [2.03, 13.96, 15.84], [-2.03, 5.97, 15.84], [6.26, 8.0, 17.04], [1.74, 8.0, 17.04], [1.74, 11.99, 17.14], [-1.74, 4.0, 17.14], [-4.0, 5.97, 17.49], [4.0, 10.02, 17.49], [4.0, 8.0, 18.61], [0.0, 8.0, 18.62], [4.0, 11.99, 18.7], [0.0, 11.99, 18.72], [0.0, 14.02, 19.83], [0.0, 9.97, 19.83], [2.26, 8.0, 20.18], [5.74, 8.0, 20.18], [-2.26, 4.0, 20.28], [2.26, 11.99, 20.28], [6.03, 9.96, 21.49], [1.97, 9.96, 21.49], [-6.03, 6.03, 21.49], [-1.97, 6.03, 21.49], [-4.0, 5.74, 22.7], [4.0, 10.26, 22.7], [0.0, 10.25, 22.8], [0.0, 13.73, 22.8], [6.02, 8.0, 23.14], [1.97, 8.0, 23.14], [4.0, 8.0, 24.26], [4.03, 11.97, 24.26], [-0.0, 8.02, 24.32], [0.0, 11.99, 24.35], [-1.94, 4.11, 25.36], [2.04, 12.09, 25.39], [3.96, 9.76, 25.82], [-3.94, 6.26, 25.8], [0.01, 14.21, 25.9], [-0.04, 9.72, 25.95], [-2.13, 2.13, 27.1], [1.97, 9.98, 27.15], [-5.88, 5.98, 27.03], [-2.04, 5.97, 27.09], [6.3, 8.13, 28.04], [2.55, 8.03, 28.39], [1.69, 12.07, 28.16], [-1.62, 4.05, 28.27], [-0.18, 7.66, 29.83], [0.13, 12.07, 29.86], [6.06, 6.15, 29.63], [0.91, 9.79, 29.47], [-0.21, 9.35, 43.57], [1.63, 8.12, 43.79], [1.63, 8.12, 41.4], [-0.22, 9.35, 41.41], [-0.22, 9.35, 39.14], [1.63, 8.12, 39.14], [1.63, 8.12, 36.85], [-0.21, 9.35, 36.92], [-0.19, 9.34, 34.62], [1.63, 8.12, 34.5], [1.59, 8.1, 31.82], [-0.21, 9.37, 32.42], [2.25, 13.04, 43.57], [4.09, 11.81, 43.79], [4.09, 11.81, 41.4], [2.24, 13.04, 41.41], [2.24, 13.04, 39.14], [4.09, 11.81, 39.14], [4.09, 11.81, 36.79], [2.24, 13.04, 36.91], [2.21, 13.04, 34.62], [4.09, 11.8, 34.45], [4.09, 11.8, 32.37], [2.25, 13.06, 32.3], [-0.83, 12.42, 43.57], [1.02, 11.19, 43.79], [1.01, 11.19, 41.4], [-0.83, 12.42, 41.41], [-0.83, 12.42, 39.14], [1.01, 11.19, 39.14], [1.02, 11.2, 36.83], [-0.83, 12.42, 36.93], [-0.82, 12.45, 34.63], [1.01, 11.19, 34.5], [0.99, 11.2, 32.18], [-0.86, 12.46, 32.49], [-3.29, 8.73, 43.57], [-1.44, 7.5, 43.79], [-1.45, 7.5, 41.4], [-3.29, 8.73, 41.41], [-3.29, 8.73, 39.14], [-1.45, 7.5, 39.14], [-1.45, 7.5, 36.81], [-3.29, 8.73, 36.92], [-3.28, 8.73, 34.63], [-1.44, 7.5, 34.48], [-1.4, 7.51, 32.2], [-3.28, 8.73, 32.28], [-6.36, 8.12, 43.57], [-4.52, 6.89, 43.79], [-4.52, 6.89, 41.4], [-6.37, 8.12, 41.41], [-6.37, 8.12, 39.14], [-4.52, 6.89, 39.14], [-4.52, 6.89, 36.78], [-6.37, 8.12, 36.91], [-6.4, 8.12, 34.6], [-4.53, 6.89, 34.48], [-4.53, 6.89, 32.39], [-6.37, 8.09, 32.38], [6.55, 7.5, 43.57], [0.4, 14.27, 43.79], [0.4, 14.27, 41.4], [6.55, 7.5, 41.41], [6.55, 7.5, 39.14], [0.4, 14.27, 39.14], [0.4, 14.27, 36.85], [6.55, 7.5, 36.91], [6.59, 7.51, 34.6], [0.4, 14.27, 34.51], [0.32, 14.25, 31.85], [6.57, 7.53, 32.42], [3.48, 6.89, 43.57], [5.32, 5.66, 43.79], [5.32, 5.66, 41.4], [3.48, 6.89, 41.41], [3.47, 6.89, 39.14], [5.32, 5.66, 39.14], [5.31, 5.66, 36.83], [3.47, 6.89, 36.9], [3.44, 6.9, 34.6], [5.31, 5.67, 34.53], [5.31, 5.64, 32.31], [3.45, 6.91, 32.41], [-3.9, 11.81, 43.57], [-2.06, 10.58, 43.79], [-2.06, 10.58, 41.4], [-3.91, 11.81, 41.41], [-3.91, 11.81, 39.14], [-2.06, 10.58, 39.14], [-2.07, 10.58, 36.8], [-3.91, 11.81, 36.92], [-3.92, 11.81, 34.64], [-2.06, 10.58, 34.48], [-2.05, 10.59, 32.36], [-3.91, 11.8, 32.33], [1.02, 3.2, 43.57], [-5.13, 9.96, 43.79], [-5.14, 9.96, 41.4], [1.01, 3.2, 41.41], [1.01, 3.2, 39.14], [-5.14, 9.96, 39.14], [-5.14, 9.96, 36.82], [1.01, 3.2, 36.93], [1.01, 3.18, 34.63], [-5.14, 9.95, 34.49], [-5.13, 9.96, 32.26], [1.04, 3.17, 32.51], [-2.06, 2.58, 43.57], [-0.21, 1.35, 43.79], [-0.22, 1.35, 41.4], [-2.06, 2.58, 41.41], [-2.06, 2.58, 39.14], [-0.22, 1.35, 39.14], [-0.22, 1.35, 36.86], [-2.06, 2.58, 36.92], [-2.03, 2.57, 34.62], [-0.22, 1.35, 34.52], [-0.13, 1.39, 31.84], [-2.06, 2.55, 32.32], [2.86, 9.96, 43.57], [4.71, 8.73, 43.79], [4.7, 8.73, 41.4], [2.86, 9.96, 41.41], [2.86, 9.96, 39.14], [4.7, 8.73, 39.14], [4.7, 8.74, 36.81], [2.85, 9.96, 36.91], [2.83, 9.94, 34.6], [4.71, 8.73, 34.47], [4.71, 8.72, 32.32], [2.88, 9.96, 32.33], [0.4, 6.27, 43.57], [2.25, 5.04, 43.79], [2.24, 5.04, 41.4], [0.4, 6.27, 41.41], [0.4, 6.27, 39.14], [2.24, 5.04, 39.14], [2.24, 5.04, 36.84], [0.4, 6.28, 36.92], [0.41, 6.28, 34.61], [2.25, 5.04, 34.48], [2.21, 5.02, 32.19], [0.42, 6.26, 32.44], [-2.67, 5.66, 43.57], [-0.83, 4.43, 43.79], [-0.83, 4.43, 41.4], [-2.68, 5.66, 41.41], [-2.68, 5.66, 39.14], [-0.83, 4.43, 39.14], [-0.83, 4.42, 36.83], [-2.67, 5.66, 36.92], [-2.65, 5.66, 34.62], [-0.83, 4.43, 34.52], [-0.83, 4.4, 32.22], [-2.68, 5.65, 32.29]], "largest_force_eV_per_A": 0.163}, "notes_on_the_results": {"warnings": ["Zn₃P₂'s bare levels, and so the dipole, are those of its partly filled plane, and may be far from a real surface's. So may the line-up, where the crystals hardly bond.", "The Fermi level has reached r²SCAN's own valence band, whose carriers hold it back, so the barriers are less sure. The edges are read just behind the relaxed atoms.", "The joined cell has rearranged, moving an atom of Zn in Zn₃P₂ by 3.8 Å, and another search could end elsewhere.", "The crystals have begun to react or mix, and the values include that. These atoms have lost at least half of their shortest bonds to their own crystal, and are bonded to the other: 1 Zn of Zn₃P₂ (from P to N)."]}, "run_times": ["structure search with the learned potential PET-MAD and D3 (316 atoms): 806 s on 16 vCPUs (AMD EPYC).", "r²SCAN+rVV10 potentials and edges of a bulk crystal in our DFT code (40 atoms): 21 s on 16 vCPUs (AMD EPYC).", "HSE06 band edges of a bulk crystal in our DFT code (40 atoms): 12 s on 60 vCPUs (AMD EPYC).", "r²SCAN+rVV10 relaxation of a slab in our DFT code, 7 runs (156 to 316 atoms): 203 to 3,917 s each on 16 vCPUs (AMD EPYC, Intel Xeon).", "r²SCAN+rVV10 single point of a slab in our DFT code, 5 runs (156 to 316 atoms): 40 to 949 s each on 16 vCPUs (AMD EPYC)."]}